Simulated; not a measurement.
{"property": "ideal tensile strength", "host": "SiC", "host_structure": "wurtzite", "load": "tension along [1 0 -1 0]", "series": ["Ideal strengths of wurtzite SiC", "The ideal strength of wurtzite crystals in tension along [1 0 -1 0]"], "definition": "The crystal is stretched along [1 0 -1 0], which is z, with its atoms and the other five stresses relaxed. The x axis is along [-1 2 -1 0]. The ideal strength is the first peak of the true stress against the engineering strain, along a path that keeps the cell's periodicity and the symmetry that the load leaves. It is an upper bound for a crystal with no defects, and real ones usually fail far below it.", "method": "r²SCAN, PBEsol and RPBE each relaxed the crystal and followed its own path, in VASP 6.6.1 (a patched build), in a cell of 4 atoms with 3,000 k-points and Gaussian smearing of 0.1 eV. All values are from plane waves to 600 eV and the PAW datasets Si and C_GW_new. Stresses were corrected for the basis's Pulay stress. An optimiser of ours relaxed whatever the load's symmetry leaves free, until what was left should change the stress by about 1% or 0.02 GPa, though a point, even the peak, can be some 6% high where the crystal is about to give way. The highest point was then nudged, within that symmetry, and relaxed again more tightly. A fall of under 2% or 0.03 GPa isn't counted as a peak. The peak is the highest calculated point, so its strain can be off by half a step, and its stress can be about 2% low. HSE06 is a single point at r²SCAN's peak, on 192 k-points. Its stress is the slope of its energy along that path, with r²SCAN's change to the finer mesh added, so it only estimates its own peak. The runs had no spin. r²SCAN's path was tested near its highest stress, and further back if it was unstable there. The test took the phonons by finite displacements (Phonopy), at the 8 wavevectors of a supercell of 32 atoms with 64 k-points, and long waves in every direction from the elastic constants under that stress. It misses instabilities at other wavevectors, and any that has healed by that strain. Wavevectors are in the conventional cell's reciprocal vectors. Gaps are those on the k-mesh. There is no spin–orbit coupling, zero-point motion or temperature.", "known_errors": "On the cases calculated so far, the main method missed its check against published measurements, most of them taken from abstracts or at second hand: the limit in tension should be at least the strength of the best whiskers, nanowires and sheets, and was 2.4 times that at the median of 31 axes. But it was over 10% below in 5, mostly fcc metals along [1 1 0], whose measurements are themselves doubtful. Over all, the order was right in 84% of the pairs whose measurements differ by over 30%. In a sample of cases, a finer k-mesh with less smearing moved most peaks by under 1%, but several metals' by up to 7%. Where a curve pauses, the mesh can also decide whether that pause counts as the first peak, and so change the value severalfold. Single points in a second code, our DFT code, on the same structures gave most peak stresses within 2%, and all over 1 GPa within 6%. Where PBEsol's peak was estimated in the same way as HSE06's, as a test, it missed that functional's own by 1% at the median, but by over 10% in a few cases.", "peak_stress_GPa": {"r2SCAN": 55.4, "PBEsol": 54.6, "RPBE": 49.3, "HSE06": 58.2}, "agreement": "The methods span 8.9 GPa, or 16% of their mean size.", "strain_at_the_peak_percent": {"r2SCAN": 17.5, "PBEsol": 18.6, "RPBE": 17.5}, "how_the_path_ends": {"r2SCAN, PBEsol and RPBE": "The stress passes through a smooth peak."}, "earlier_instability": "In r²SCAN no tested phonon or long wave is clearly unstable at a strain of 15.0%, where the stress is 97% of its highest.", "peak_stress_over_modulus_under_this_load_r2SCAN": 0.108, "unstrained_crystal": {"space_group": "P6_3mc (186)", "conventional_cell_to_which_the_indices_refer": {"r2SCAN": {"a_ang": 3.074, "c_ang": 5.047, "gamma": 120.0}, "PBEsol": {"a_ang": 3.078, "c_ang": 5.051, "gamma": 120.0}, "RPBE": {"a_ang": 3.105, "c_ang": 5.096, "gamma": 120.0}}, "modulus_under_this_load_from_the_elastic_constants_r2SCAN_GPa": 512, "the_same_from_a_parabola_through_the_path's_first_three_points_r2SCAN_GPa": 510, "structure_r2SCAN": {"cell_ang": [[-1.537, 0.0, 2.662], [3.074, 0.0, 0.0], [0.0, 5.047, 0.0]], "atoms_ang": ["Si 1.537 0.003 0.887", "Si 0.000 2.526 1.775", "C 1.537 1.900 0.887", "C 0.000 4.423 1.775"]}}, "path_r2SCAN": {"columns": ["strain_percent", "stress_GPa", "energy_meV_per_atom", "volume_change_percent", "strain_along_x_percent", "strain_along_y_percent", "the_Si–C_bond_that_stretches_most_ang", "gap_eV"], "rows": ["0.0 | 0.0 | 0.0 | 0.0 | 0.0 | 0.0 | 1.882 | 2.65", "1.0 | 5.04 | 1.6 | 0.7 | -0.2 | -0.1 | 1.893 | 2.65", "2.5 | 12.4 | 10.0 | 1.9 | -0.4 | -0.2 | 1.911 | 2.64", "5.0 | 23.7 | 38.8 | 3.9 | -0.7 | -0.4 | 1.943 | 2.41", "7.5 | 33.7 | 84.5 | 5.9 | -1.0 | -0.5 | 1.979 | 2.05", "10.0 | 42.2 | 144.8 | 8.0 | -1.1 | -0.7 | 2.022 | 1.73", "12.5 | 49.0 | 217.1 | 10.2 | -1.2 | -0.8 | 2.072 | 1.46", "15.0 | 53.7 | 298.3 | 12.5 | -1.3 | -0.9 | 2.132 | 1.27", "17.5 | 55.4 | 384.7 | 15.0 | -1.3 | -0.9 | 2.21 | 1.18", "20.0 | 54.0 | 471.1 | 17.6 | -1.2 | -0.8 | 2.302 | 1.19"]}, "tests_of_stability_r2SCAN": {"columns": ["strain_percent", "lowest_phonon", "stiffness_of_the_softest_long_wave_GPa"], "rows": ["15.0 | 5.84 THz at q = (0, 0, 0.5) | 107.0"]}, "path_PBEsol_strain_percent_and_stress_GPa": "0.0 0.0; 1.0 4.69; 2.5 11.5; 5.0 22.2; 7.5 31.8; 10.0 40.1; 12.5 46.9; 15.0 51.9; 17.5 54.6; 18.6 54.6; 20.0 54.4; 22.5 49.5", "path_RPBE_strain_percent_and_stress_GPa": "0.0 0.0; 1.0 4.56; 2.5 11.1; 5.0 21.3; 7.5 30.3; 10.0 37.9; 12.5 43.9; 15.0 48.0; 17.5 49.3; 18.8 49.0; 20.0 47.2", "at_the_highest_stress_r2SCAN": {"space_group": "Cmc2_1 (36)", "stresses_xx_yy_zz_yz_xz_xy_GPa_tension_positive": [-0.17, 0.01, 55.4, 0.0, 0.0, 0.0], "bonds_in_the_cell_with_their_lengths_unstrained_and_here_ang": ["2 Si–C: 1.88 to 2.21", "4 Si–C: 1.88 to 1.92", "2 Si–C: 1.90 to 1.89"], "structure": {"cell_ang": [[-1.517, 0.0, 3.128], [3.035, 0.0, 0.0], [0.0, 5.002, 0.0]], "atoms_ang": ["Si 1.517 -0.001 1.090", "Si 0.000 2.499 2.038", "C 1.517 1.887 1.034", "C 0.000 4.388 2.095"]}}, "gaps_there_on_HSE06's_mesh_eV": {"HSE06": 1.73, "r2SCAN": 1.18}, "run_times": ["r²SCAN relaxation of the crystal, in VASP (4 atoms): 147 s on 16 vCPUs (AMD EPYC).", "r²SCAN relaxations along the path, in VASP (4 atoms): 666 s on 16 vCPUs (AMD EPYC).", "HSE06 single point at the peak, in VASP (4 atoms): 126 s on 32 vCPUs (Intel Xeon).", "r²SCAN single point at the peak, in VASP (4 atoms): 15 s on 16 vCPUs (AMD EPYC).", "r²SCAN phonons and stiffness of the unstrained crystal, in VASP (32 atoms): 774 s on 32 vCPUs (Intel Xeon).", "r²SCAN phonons and stiffness of the strained crystal, in VASP (32 atoms): 1,027 s on 32 vCPUs (Intel Xeon).", "PBEsol relaxation of the crystal, in VASP (4 atoms): 32 s on 16 vCPUs (AMD EPYC).", "PBEsol relaxations along the path, in VASP (4 atoms): 346 s on 16 vCPUs (AMD EPYC).", "RPBE relaxation of the crystal, in VASP (4 atoms): 30 s on 16 vCPUs (AMD EPYC).", "RPBE relaxations along the path, in VASP (4 atoms): 358 s on 16 vCPUs (AMD EPYC)."]}